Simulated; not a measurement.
{"property": "nucleation of a metal on a surface: a small cluster", "metal": "W", "atoms": 3, "substrate": "β-Si₃N₄(0001) with 6.0 Si–H and 6.0 NH per nm²", "series": ["W clusters on β-Si₃N₄(0001) with 6.0 Si–H and 6.0 NH per nm², by the number of atoms", "Clusters of 3 atoms on β-Si₃N₄(0001) with 6.0 Si–H and 6.0 NH per nm², by the metal", "Clusters of 3 W atoms, by the substrate"], "slab": "The slab was cut from the bulk crystal, with five atomic planes. Its lowest layers are held at the bulk's places, and their cut bonds are capped with H. Its top was annealed with the learned potential PET-MAD-S 1.6, and r²SCAN+rVV10 then chose among several forms. Its cell has 141 atoms. The crystal's own narrow channels run straight through the slab, to its held back.", "method": "Plane-wave PAW DFT, with a dipole correction, a 2×2 k-mesh and 0.03 eV of Gaussian smearing, from which the energies are extrapolated to none. r²SCAN+rVV10 (cutoff 510 eV) chose the structures. PBEsol (510 eV) and rev-vdW-DF2 (510 eV) relaxed those again wherever they give a value, with no wider search. All are on r²SCAN+rVV10's lattice. In the DFT code each final energy had a search for lower electronic states with collinear spins, which doesn't try every magnetic order. There is no spin–orbit, zero-point or thermal term, and no vibrations were calculated. The free atom is in each method's lowest state, which needn't be the real atom's.", "search": "The learned potentials PET-MAD-S v1.6.0 and PET-OMat-S v1.0.0 (with D3) and a third one relaxed 530 random, grown and altered starts, and any that split or came within 4.3 Å of its periodic image was dropped. r²SCAN+rVV10 at 450 eV on a 1×1 k-mesh shifted off Γ began to relax 8 of their low structures, and went on with 2, of which 1 had the full settings. A potential also chose some of the relaxations' steps, but every structure here ends on DFT's own forces (at most 0.06 eV/Å, or 0.08 in the other relaxed methods).", "definitions": "On the learned potentials most of this metal's clusters break bonds of this surface, so flat and heaped ones aren't compared. The energies are of the lowest structure that was met by relaxing clusters onto the surface, and include any reaction, so the binding against free atoms is only a lower bound. A positive binding is a gain.", "known_errors": "This method missed our own marks against measurements. In r²SCAN+rVV10, dimers' binding on metals had a median error of 47% (0.09 eV; always guessing the measured median gives 34%), too strong in 6 of 14, with the right sign in 10 of 11 changes over 0.1 eV. Lone atoms' binding, nearly all on metals, had a median error of 26% (0.53 eV; always guessing the measured median gives 15%), too strong in 21 of 26, with the right sign in 48 of 62 changes over 0.1 eV. Whether the flat cluster of six is the lower gave the observed wetting in 50 of 59 pairs, and wrongly said 'wets' in 9 and 'does not wet' in 0, while guessing that metals alone are wetted gets 50. No nitride, silica or passivated face was among these. A search of twice the effort from another seed, on 5 random pairs of this sort, ended over 0.1 eV lower for 3 of 10 structures and as much higher for 1 (by at most 0.6 eV, or 4% of that one's binding against free atoms).", "doubts": ["Some of these results are doubtful; see the notes after them."], "energies_eV": {"energy per atom over the bulk metal": {"r²SCAN+rVV10": 3.38, "PBEsol": 3.16, "rev-vdW-DF2": 3.19}, "binding per atom, against free atoms": {"r²SCAN+rVV10": 4.97, "PBEsol": 5.98, "rev-vdW-DF2": 5.54}}, "structures_in_r²SCAN+rVV10": {"surface_cell_ang": [[13.16, 0.0], [-6.58, 11.4]], "lowest": {"shape": "planar", "distances_between_neighbours_ang": [2.4, 2.4, 2.4], "each_atom's_nearest_in_the_slab_ang": ["H 1.85, H 2.01, N 2.22, Si 2.54", "H 1.85, H 2.01, N 2.22, Si 2.54", "H 1.85, H 2.01, N 2.22, Si 2.54"], "heights_over_the_clean_slab's_highest_atom_but_H_ang": [1.56, 1.56, 1.56], "slab_bonds_parted": {"H–Si": 3}, "largest_move_of_a_slab_atom_but_H_ang": 0.21, "bader_charge_e": 2.26, "atoms'_Hirshfeld_moments_muB": [0.6, 0.6, 0.6], "moment_of_the_cell_muB": 2.0, "highest_filled_and_lowest_empty_level_on_the_mesh_from_the_vacuum_eV": [-4.18, -2.83], "binding_within_the_cluster_lifted_off_and_frozen_eV": 7.62, "binding_of_that_frozen_cluster_to_the_slab_eV": 7.31, "distance_to_its_periodic_image_ang": 11.1, "atoms_from_its_middle_ang": ["W -0.76 1.16 0.00", "W -0.62 -1.24 0.00", "W 1.38 0.08 0.00"], "nearest_slab_atoms_ang": ["H -1.67 0.03 1.15", "H 0.86 1.43 1.15", "H 0.81 -1.46 1.15", "N 2.31 -1.01 -1.69", "N -2.03 -1.49 -1.69", "N -0.27 2.50 -1.69", "Si -2.54 0.28 -1.59", "Si 1.51 2.06 -1.59", "Si 1.03 -2.33 -1.59", "H 3.19 -1.34 -1.30", "H -2.76 -2.09 -1.30", "H -0.44 3.43 -1.30"]}}, "lone_adatom": {"in_r²SCAN+rVV10": {"each_atom's_nearest_in_the_slab_ang": ["H 1.68, H 1.68, N 2.37, N 2.46, N 2.46, Si 2.58, Si 2.61"], "heights_over_the_clean_slab's_highest_atom_but_H_ang": [0.61], "slab_bonds_parted": {"H–Si": 2}, "largest_move_of_a_slab_atom_but_H_ang": 0.22, "bader_charge_e": 1.1, "atoms'_Hirshfeld_moments_muB": [0.0], "moment_of_the_cell_muB": 0.0, "highest_filled_and_lowest_empty_level_on_the_mesh_from_the_vacuum_eV": [-3.76, -1.72]}}, "free_atom's_unpaired_electrons": {"r²SCAN+rVV10": 6.0, "PBEsol": 6.0, "rev-vdW-DF2": 6.0, "HSE06+D3(BJ)": 6.0}, "bulk_metal_cohesive_energy_eV": {"r²SCAN+rVV10": 8.35, "PBEsol": 9.14, "rev-vdW-DF2": 8.73}, "clean_slab_in_r²SCAN+rVV10": {"band_edges_from_the_vacuum_on_a_3x3_mesh_through_Gamma_eV": [-5.17, -0.59]}, "other_runs": "Those of the lone adatom, the clean slab and the other references are in this pair's record of two atoms, and each smaller cluster's in its own.", "notes_on_the_results": {"doubts": ["Where a surface reacts, a wider search often finds a lower lone adatom, and this one has had none. So no binding of a lone adatom, or against one, is given.", "On the learned potentials, bonds of the slab parted under 90% of the clusters of four that were let down on it. Such structures are many, so a lower one may well have been missed, for the lone adatom too."]}, "run_times": ["relaxations with a learned potential, and not DFT, 2 runs (144 atoms): 18 to 28 s each on one shared H100.", "search for a cluster's structures on the learned potential PET-MAD-S v1.6.0 (144 atoms): 2,968 s on 8 vCPUs (AMD EPYC).", "search for a cluster's structures on the learned potential PET-OMat-S v1.0.0 (144 atoms): 2,178 s on 8 vCPUs (AMD EPYC).", "r²SCAN+rVV10 points of a first look at a cluster, in the DFT code, 6 runs (144 atoms): 338 to 460 s each on 8 vCPUs (AMD EPYC, AMD EPYC 9755, Intel Xeon).", "r²SCAN+rVV10 points of a first look at a cluster (first steps chosen on PET-MAD-S v1.6.0, corrected to them), in the DFT code (144 atoms): 621 s on 8 vCPUs (Intel Xeon).", "r²SCAN+rVV10 points of a first look at a cluster (first steps chosen on PET-OMat-S v1.0.0, corrected to them), in the DFT code (144 atoms): 598 s on 8 vCPUs (Intel Xeon).", "r²SCAN+rVV10 points that relax a cluster (first steps chosen on PET-OMat-S v1.0.0, corrected to them), in the DFT code (144 atoms): 321 s on 8 vCPUs (AMD EPYC 9755).", "r²SCAN+rVV10 points that relax a cluster (first steps chosen on PET-MAD-S v1.6.0, corrected to them), in the DFT code (144 atoms): 181 s on 8 vCPUs (Intel Xeon).", "r²SCAN+rVV10 points that relax a cluster, with the search for lower states (first steps chosen on PET-OMat-S v1.0.0, corrected to them), in the DFT code (144 atoms): 954 s on 16 vCPUs (AMD EPYC 9755).", "PBEsol points that relax a cluster, with the search for lower states (first steps chosen on PET-OMat-S v1.0.0, corrected to them), in the DFT code (144 atoms): 907 s on 16 vCPUs (Intel Xeon).", "rev-vdW-DF2 points that relax a cluster, with the search for lower states (first steps chosen on PET-OMat-S v1.0.0, corrected to them), in the DFT code (144 atoms): 1,078 s on 16 vCPUs (Intel Xeon).", "r²SCAN+rVV10 single points of a cluster lifted off its slab, with the search for lower states, in the DFT code (3 atoms): 204 s on 8 vCPUs (AMD EPYC 9755)."]}